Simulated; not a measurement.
{"series": "On bare α-MoO₃(010), a reagent hands one F to one Mo atom, while the rest of it bonds to an O atom", "what_changes": "the reagent", "about": "These values are gathered from the members' own records, and the series may have further members that aren't given here. A pair of members is compared in the methods that have both. The methods disagree on it if two put it in opposite orders, each by more than any stated margin, and it's otherwise too close to tell if one is within that margin. Signs are counted likewise. A percentage is null where the mean size is within the margin. Agreement between methods doesn't show that they're right.", "quantities": [{"quantity": "the barrier from the lowest earlier minimum on the surface to the saddle, in eV", "methods_and_checks": ["A model of a step in thermal atomic layer etching. Materials and reagents are varied systematically, so this pair needn't be a known or workable etch. A star marks what is bound to the surface. Each gas is the one written molecule, though some would condense or form dimers, as those of Al and Ga do strongly. Plane-wave PAW DFT on slabs in the DFT code, with no zero-point terms. A learned potential proposed the structures, r²SCAN+rVV10 converged them, and any other method is a single point on those. This sort of step hasn't been checked against measurements on surfaces. RPBE has no dispersion term, so can put a state that dispersion binds, as it does a large adsorbed molecule, far too high. The methods' agreement is therefore also counted without it. A search with twice the effort and another seed led DFT to a highest saddle or a product over 0.1 eV lower in 8 of 28 repeated cases (by up to 1.19 eV), and to another sort of outcome in 3. On bare oxides alone, it found a lower one in 4 of 7. Products in which the halogen has also taken the site of one of the surface's O weren't sought, so the series leave out the few that turned up. "], "members": [{"member": "BF₃", "note": "O* + BF₃ → O–BF₂* + F*. B goes to a terminal O that isn't bonded to that Mo atom. The path rises with no saddle."}, {"member": "CF₄", "note": "O* + CF₄ → O–CF₃* + F*. C goes to a terminal O of the same Mo atom. HSE06-D3(BJ) is less sure here. Its own record lists a doubt.", "r²SCAN+rVV10": 3.08, "HSE06-D3(BJ)": 3.57, "rev-vdW-DF2": 2.96, "RPBE": 3.35, "ωB97M-V": 3.51}, {"member": "COF₂", "note": "O* + COF₂ → O–COF* + F*. C goes to a terminal O of the same Mo atom. HSE06-D3(BJ) is less sure here. Its own record lists a doubt.", "r²SCAN+rVV10": 1.5, "HSE06-D3(BJ)": 1.85, "rev-vdW-DF2": 1.45, "RPBE": 1.77, "ωB97M-V": 1.86}, {"member": "GeF₄", "note": "O* + GeF₄ → O–GeF₃* + F*. Ge goes to a terminal O of the same Mo atom. HSE06-D3(BJ) is less sure here. Its own record lists a doubt.", "r²SCAN+rVV10": 0.73, "HSE06-D3(BJ)": 0.93, "rev-vdW-DF2": 0.78, "RPBE": 1.11, "ωB97M-V": 0.92}, {"member": "MoF₆", "note": "O* + MoF₆ → O–MoF₅* + F*. Mo goes to a terminal O of the same Mo atom. No path was converged up to one of its minima, so a higher saddle may lie there. HSE06-D3(BJ) is less sure here. Its own record lists a doubt.", "r²SCAN+rVV10": 1.0, "HSE06-D3(BJ)": 1.17, "rev-vdW-DF2": 1.08, "RPBE": 1.5, "ωB97M-V": 1.21}, {"member": "NbF₅", "note": "O* + NbF₅ → O–NbF₄* + F*. Nb goes to a terminal O of the same Mo atom. The Nb–O bond is already made at the path's start, and its forming may have a barrier. HSE06-D3(BJ) is less sure here. Its own record lists a doubt.", "r²SCAN+rVV10": 0.94, "HSE06-D3(BJ)": 1.19, "rev-vdW-DF2": 1.04, "RPBE": 1.45, "ωB97M-V": 1.19}, {"member": "PF₅", "note": "O* + PF₅ → O–PF₄* + F*. P goes to a terminal O that isn't bonded to that Mo atom. The ligand lands beside the reacting atom. No path was found."}, {"member": "SF₄", "note": "O* + SF₄ → O–SF₃* + F*. S goes to a terminal O of the same Mo atom. HSE06-D3(BJ) is less sure here. Its own record lists a doubt.", "r²SCAN+rVV10": 0.69, "HSE06-D3(BJ)": 0.96, "rev-vdW-DF2": 0.67, "RPBE": 1.04, "ωB97M-V": 0.97}, {"member": "SOF₂", "note": "O* + SOF₂ → O–SOF* + F*. S goes to a terminal O of the same Mo atom. HSE06-D3(BJ) is less sure here. Its own record lists a doubt.", "r²SCAN+rVV10": 1.61, "HSE06-D3(BJ)": 1.98, "rev-vdW-DF2": 1.49, "RPBE": 1.86, "ωB97M-V": 2.03}, {"member": "SiF₄", "note": "O* + SiF₄ → O–SiF₃* + F*. Si goes to a terminal O of the same Mo atom. HSE06-D3(BJ) is less sure here. Its own record lists a doubt.", "r²SCAN+rVV10": 1.24, "HSE06-D3(BJ)": 1.41, "rev-vdW-DF2": 1.28, "RPBE": 1.65, "ωB97M-V": 1.39}, {"member": "TaF₅", "note": "O* + TaF₅ → O–TaF₄* + F*. Ta goes to a terminal O of the same Mo atom. No saddle was found on its path, and the barrier is unknown."}, {"member": "TiF₄", "note": "O* + TiF₄ → O–TiF₃* + F*. Ti goes to a terminal O of the same Mo atom. HSE06-D3(BJ) is less sure here. Its own record lists a doubt.", "r²SCAN+rVV10": 0.93, "HSE06-D3(BJ)": 1.03, "rev-vdW-DF2": 0.89, "RPBE": 1.03, "ωB97M-V": 1.12}, {"member": "WOF₄", "note": "O* + WOF₄ → O–WOF₃* + F*. W goes to a terminal O of the same Mo atom. A learned potential found a saddle 0.4 eV lower, which doesn't lead to the named product. The W–O bond is already made at the path's start, and its forming may have a barrier. HSE06-D3(BJ) is less sure here. Its own record lists a doubt.", "r²SCAN+rVV10": 1.05, "HSE06-D3(BJ)": 1.25, "rev-vdW-DF2": 1.11, "RPBE": 1.53, "ωB97M-V": 1.25}], "agreement": {"margin": 0.03, "all methods but RPBE": {"on_each_member's_sign": {"agree": 10, "disagree": 0}, "on_each_pair's_order": {"agree": 41, "disagree": 1, "too_close_to_tell": 3}}, "all methods": {"on_each_member's_sign": {"agree": 10, "disagree": 0}, "on_each_pair's_order": {"agree": 39, "disagree": 2, "too_close_to_tell": 4}}, "HSE06-D3(BJ) against r²SCAN+rVV10": {"on_each_member's_sign": {"agree": 10, "disagree": 0}, "on_each_pair's_order": {"agree": 42, "disagree": 0, "too_close_to_tell": 3}, "mean_difference": 0.257, "mean_absolute_difference_as_percent_of_the_mean_size": 20.1, "mean_absolute_difference_in_changes_between_members_as_percent_of_their_mean_size": 19.3}, "rev-vdW-DF2 against r²SCAN+rVV10": {"on_each_member's_sign": {"agree": 10, "disagree": 0}, "on_each_pair's_order": {"agree": 43, "disagree": 0, "too_close_to_tell": 2}, "mean_difference": -0.002, "mean_absolute_difference_as_percent_of_the_mean_size": 5.3, "mean_absolute_difference_in_changes_between_members_as_percent_of_their_mean_size": 13.5}, "ωB97M-V against r²SCAN+rVV10": {"on_each_member's_sign": {"agree": 10, "disagree": 0}, "on_each_pair's_order": {"agree": 42, "disagree": 1, "too_close_to_tell": 2}, "mean_difference": 0.268, "mean_absolute_difference_as_percent_of_the_mean_size": 21.0, "mean_absolute_difference_in_changes_between_members_as_percent_of_their_mean_size": 16.7}, "RPBE against r²SCAN+rVV10": {"on_each_member's_sign": {"agree": 10, "disagree": 0}, "on_each_pair's_order": {"agree": 41, "disagree": 1, "too_close_to_tell": 3}, "mean_difference": 0.352, "mean_absolute_difference_as_percent_of_the_mean_size": 27.6, "mean_absolute_difference_in_changes_between_members_as_percent_of_their_mean_size": 22.1}}}, {"quantity": "the largest rise on the whole way from the reactants to the products, any desorption included, in eV", "methods_and_checks": ["A model of a step in thermal atomic layer etching. Materials and reagents are varied systematically, so this pair needn't be a known or workable etch. A star marks what is bound to the surface. Each gas is the one written molecule, though some would condense or form dimers, as those of Al and Ga do strongly. Plane-wave PAW DFT on slabs in the DFT code, with no zero-point terms. A learned potential proposed the structures, r²SCAN+rVV10 converged them, and any other method is a single point on those. This sort of step hasn't been checked against measurements on surfaces. RPBE has no dispersion term, so can put a state that dispersion binds, as it does a large adsorbed molecule, far too high. The methods' agreement is therefore also counted without it. A search with twice the effort and another seed led DFT to a highest saddle or a product over 0.1 eV lower in 8 of 28 repeated cases (by up to 1.19 eV), and to another sort of outcome in 3. On bare oxides alone, it found a lower one in 4 of 7. Products in which the halogen has also taken the site of one of the surface's O weren't sought, so the series leave out the few that turned up. "], "members": [{"member": "BF₃", "note": "O* + BF₃ → O–BF₂* + F*. B goes to a terminal O that isn't bonded to that Mo atom. HSE06-D3(BJ) is less sure here. No saddle was found on its path. Its own record lists a doubt.", "r²SCAN+rVV10": 0.79, "HSE06-D3(BJ)": 0.65, "rev-vdW-DF2": 0.79, "RPBE": 1.07, "ωB97M-V": 0.91}, {"member": "CF₄", "note": "O* + CF₄ → O–CF₃* + F*. C goes to a terminal O of the same Mo atom. HSE06-D3(BJ) is less sure here. Its own record lists a doubt.", "r²SCAN+rVV10": 3.08, "HSE06-D3(BJ)": 3.57, "rev-vdW-DF2": 2.96, "RPBE": 3.64, "ωB97M-V": 3.51}, {"member": "COF₂", "note": "O* + COF₂ → O–COF* + F*. C goes to a terminal O of the same Mo atom. HSE06-D3(BJ) is less sure here. Its own record lists a doubt.", "r²SCAN+rVV10": 1.5, "HSE06-D3(BJ)": 1.85, "rev-vdW-DF2": 1.45, "RPBE": 2.05, "ωB97M-V": 1.86}, {"member": "GeF₄", "note": "O* + GeF₄ → O–GeF₃* + F*. Ge goes to a terminal O of the same Mo atom. HSE06-D3(BJ) is less sure here. Its own record lists a doubt.", "r²SCAN+rVV10": 0.73, "HSE06-D3(BJ)": 0.93, "rev-vdW-DF2": 0.78, "RPBE": 1.47, "ωB97M-V": 0.92}, {"member": "MoF₆", "note": "O* + MoF₆ → O–MoF₅* + F*. Mo goes to a terminal O of the same Mo atom. No path was converged up to one of its minima, so a higher saddle may lie there. HSE06-D3(BJ) is less sure here. Its own record lists a doubt.", "r²SCAN+rVV10": 1.0, "HSE06-D3(BJ)": 1.17, "rev-vdW-DF2": 1.08, "RPBE": 1.87, "ωB97M-V": 1.21}, {"member": "NbF₅", "note": "O* + NbF₅ → O–NbF₄* + F*. Nb goes to a terminal O of the same Mo atom. The Nb–O bond is already made at the path's start, and its forming may have a barrier. HSE06-D3(BJ) is less sure here. Its own record lists a doubt.", "r²SCAN+rVV10": 0.94, "HSE06-D3(BJ)": 1.19, "rev-vdW-DF2": 1.04, "RPBE": 1.71, "ωB97M-V": 1.19}, {"member": "PF₅", "note": "O* + PF₅ → O–PF₄* + F*. P goes to a terminal O that isn't bonded to that Mo atom. The ligand lands beside the reacting atom. No path was found."}, {"member": "SF₄", "note": "O* + SF₄ → O–SF₃* + F*. S goes to a terminal O of the same Mo atom. HSE06-D3(BJ) is less sure here. Its own record lists a doubt.", "r²SCAN+rVV10": 0.69, "HSE06-D3(BJ)": 0.96, "rev-vdW-DF2": 0.67, "RPBE": 1.36, "ωB97M-V": 0.97}, {"member": "SOF₂", "note": "O* + SOF₂ → O–SOF* + F*. S goes to a terminal O of the same Mo atom. HSE06-D3(BJ) is less sure here. Its own record lists a doubt.", "r²SCAN+rVV10": 1.61, "HSE06-D3(BJ)": 1.98, "rev-vdW-DF2": 1.49, "RPBE": 2.16, "ωB97M-V": 2.03}, {"member": "SiF₄", "note": "O* + SiF₄ → O–SiF₃* + F*. Si goes to a terminal O of the same Mo atom. HSE06-D3(BJ) is less sure here. Its own record lists a doubt.", "r²SCAN+rVV10": 1.24, "HSE06-D3(BJ)": 1.41, "rev-vdW-DF2": 1.28, "RPBE": 1.95, "ωB97M-V": 1.39}, {"member": "TaF₅", "note": "O* + TaF₅ → O–TaF₄* + F*. Ta goes to a terminal O of the same Mo atom. No saddle was found on its path, and the barrier is unknown."}, {"member": "TiF₄", "note": "O* + TiF₄ → O–TiF₃* + F*. Ti goes to a terminal O of the same Mo atom. HSE06-D3(BJ) is less sure here. Its own record lists a doubt.", "r²SCAN+rVV10": 0.93, "HSE06-D3(BJ)": 1.03, "rev-vdW-DF2": 0.89, "RPBE": 1.49, "ωB97M-V": 1.12}, {"member": "WOF₄", "note": "O* + WOF₄ → O–WOF₃* + F*. W goes to a terminal O of the same Mo atom. A learned potential found a saddle 0.4 eV lower, which doesn't lead to the named product. The W–O bond is already made at the path's start, and its forming may have a barrier. HSE06-D3(BJ) is less sure here. Its own record lists a doubt.", "r²SCAN+rVV10": 1.05, "HSE06-D3(BJ)": 1.25, "rev-vdW-DF2": 1.11, "RPBE": 1.75, "ωB97M-V": 1.25}], "agreement": {"margin": 0.03, "all methods but RPBE": {"on_each_member's_sign": {"agree": 11, "disagree": 0}, "on_each_pair's_order": {"agree": 49, "disagree": 3, "too_close_to_tell": 3}}, "all methods": {"on_each_member's_sign": {"agree": 11, "disagree": 0}, "on_each_pair's_order": {"agree": 48, "disagree": 4, "too_close_to_tell": 3}}, "HSE06-D3(BJ) against r²SCAN+rVV10": {"on_each_member's_sign": {"agree": 11, "disagree": 0}, "on_each_pair's_order": {"agree": 50, "disagree": 2, "too_close_to_tell": 3}, "mean_difference": 0.221, "mean_absolute_difference_as_percent_of_the_mean_size": 20.0, "mean_absolute_difference_in_changes_between_members_as_percent_of_their_mean_size": 27.4}, "rev-vdW-DF2 against r²SCAN+rVV10": {"on_each_member's_sign": {"agree": 11, "disagree": 0}, "on_each_pair's_order": {"agree": 52, "disagree": 0, "too_close_to_tell": 3}, "mean_difference": -0.00182, "mean_absolute_difference_as_percent_of_the_mean_size": 5.0, "mean_absolute_difference_in_changes_between_members_as_percent_of_their_mean_size": 13.5}, "ωB97M-V against r²SCAN+rVV10": {"on_each_member's_sign": {"agree": 11, "disagree": 0}, "on_each_pair's_order": {"agree": 50, "disagree": 2, "too_close_to_tell": 3}, "mean_difference": 0.255, "mean_absolute_difference_as_percent_of_the_mean_size": 20.6, "mean_absolute_difference_in_changes_between_members_as_percent_of_their_mean_size": 18.4}, "RPBE against r²SCAN+rVV10": {"on_each_member's_sign": {"agree": 11, "disagree": 0}, "on_each_pair's_order": {"agree": 50, "disagree": 3, "too_close_to_tell": 2}, "mean_difference": 0.633, "mean_absolute_difference_as_percent_of_the_mean_size": 51.3, "mean_absolute_difference_in_changes_between_members_as_percent_of_their_mean_size": 26.4}}}, {"quantity": "the saddle's energy from the gas, in eV", "methods_and_checks": ["A model of a step in thermal atomic layer etching. Materials and reagents are varied systematically, so this pair needn't be a known or workable etch. A star marks what is bound to the surface. Each gas is the one written molecule, though some would condense or form dimers, as those of Al and Ga do strongly. Plane-wave PAW DFT on slabs in the DFT code, with no zero-point terms. A learned potential proposed the structures, r²SCAN+rVV10 converged them, and any other method is a single point on those. This sort of step hasn't been checked against measurements on surfaces. RPBE has no dispersion term, so can put a state that dispersion binds, as it does a large adsorbed molecule, far too high. The methods' agreement is therefore also counted without it. A search with twice the effort and another seed led DFT to a highest saddle or a product over 0.1 eV lower in 8 of 28 repeated cases (by up to 1.19 eV), and to another sort of outcome in 3. On bare oxides alone, it found a lower one in 4 of 7. Products in which the halogen has also taken the site of one of the surface's O weren't sought, so the series leave out the few that turned up. "], "members": [{"member": "BF₃", "note": "O* + BF₃ → O–BF₂* + F*. B goes to a terminal O that isn't bonded to that Mo atom. The path rises with no saddle."}, {"member": "CF₄", "note": "O* + CF₄ → O–CF₃* + F*. C goes to a terminal O of the same Mo atom. HSE06-D3(BJ) is less sure here. Its own record lists a doubt.", "r²SCAN+rVV10": 2.85, "HSE06-D3(BJ)": 3.46, "rev-vdW-DF2": 2.84, "RPBE": 3.64, "ωB97M-V": 3.3}, {"member": "COF₂", "note": "O* + COF₂ → O–COF* + F*. C goes to a terminal O of the same Mo atom. HSE06-D3(BJ) is less sure here. Its own record lists a doubt.", "r²SCAN+rVV10": 1.19, "HSE06-D3(BJ)": 1.65, "rev-vdW-DF2": 1.27, "RPBE": 2.05, "ωB97M-V": 1.58}, {"member": "GeF₄", "note": "O* + GeF₄ → O–GeF₃* + F*. Ge goes to a terminal O of the same Mo atom. HSE06-D3(BJ) is less sure here. Its own record lists a doubt.", "r²SCAN+rVV10": 0.31, "HSE06-D3(BJ)": 0.64, "rev-vdW-DF2": 0.56, "RPBE": 1.47, "ωB97M-V": 0.55}, {"member": "MoF₆", "note": "O* + MoF₆ → O–MoF₅* + F*. Mo goes to a terminal O of the same Mo atom. No path was converged up to one of its minima, so a higher saddle may lie there. HSE06-D3(BJ) is less sure here. Its own record lists a doubt.", "r²SCAN+rVV10": 0.59, "HSE06-D3(BJ)": 0.8, "rev-vdW-DF2": 0.85, "RPBE": 1.87, "ωB97M-V": 0.84}, {"member": "NbF₅", "note": "O* + NbF₅ → O–NbF₄* + F*. Nb goes to a terminal O of the same Mo atom. The Nb–O bond is already made at the path's start, and its forming may have a barrier. HSE06-D3(BJ) is less sure here. Its own record lists a doubt.", "r²SCAN+rVV10": 0.22, "HSE06-D3(BJ)": 0.58, "rev-vdW-DF2": 0.55, "RPBE": 1.71, "ωB97M-V": 0.52}, {"member": "PF₅", "note": "O* + PF₅ → O–PF₄* + F*. P goes to a terminal O that isn't bonded to that Mo atom. The ligand lands beside the reacting atom. No path was found."}, {"member": "SF₄", "note": "O* + SF₄ → O–SF₃* + F*. S goes to a terminal O of the same Mo atom. HSE06-D3(BJ) is less sure here. Its own record lists a doubt.", "r²SCAN+rVV10": 0.31, "HSE06-D3(BJ)": 0.7, "rev-vdW-DF2": 0.44, "RPBE": 1.36, "ωB97M-V": 0.62}, {"member": "SOF₂", "note": "O* + SOF₂ → O–SOF* + F*. S goes to a terminal O of the same Mo atom. HSE06-D3(BJ) is less sure here. Its own record lists a doubt.", "r²SCAN+rVV10": 1.33, "HSE06-D3(BJ)": 1.79, "rev-vdW-DF2": 1.33, "RPBE": 2.16, "ωB97M-V": 1.78}, {"member": "SiF₄", "note": "O* + SiF₄ → O–SiF₃* + F*. Si goes to a terminal O of the same Mo atom. HSE06-D3(BJ) is less sure here. Its own record lists a doubt.", "r²SCAN+rVV10": 0.91, "HSE06-D3(BJ)": 1.16, "rev-vdW-DF2": 1.1, "RPBE": 1.95, "ωB97M-V": 1.1}, {"member": "TaF₅", "note": "O* + TaF₅ → O–TaF₄* + F*. Ta goes to a terminal O of the same Mo atom. No saddle was found on its path, and the barrier is unknown."}, {"member": "TiF₄", "note": "O* + TiF₄ → O–TiF₃* + F*. Ti goes to a terminal O of the same Mo atom. HSE06-D3(BJ) is less sure here. Its own record lists a doubt.", "r²SCAN+rVV10": 0.39, "HSE06-D3(BJ)": 0.62, "rev-vdW-DF2": 0.62, "RPBE": 1.49, "ωB97M-V": 0.65}, {"member": "WOF₄", "note": "O* + WOF₄ → O–WOF₃* + F*. W goes to a terminal O of the same Mo atom. A learned potential found a saddle 0.4 eV lower, which doesn't lead to the named product. The W–O bond is already made at the path's start, and its forming may have a barrier. HSE06-D3(BJ) is less sure here. Its own record lists a doubt.", "r²SCAN+rVV10": 0.37, "HSE06-D3(BJ)": 0.62, "rev-vdW-DF2": 0.66, "RPBE": 1.75, "ωB97M-V": 0.6}], "agreement": {"margin": 0.03, "all methods but RPBE": {"on_each_member's_sign": {"agree": 10, "disagree": 0}, "on_each_pair's_order": {"agree": 37, "disagree": 5, "too_close_to_tell": 3}}, "all methods": {"on_each_member's_sign": {"agree": 10, "disagree": 0}, "on_each_pair's_order": {"agree": 36, "disagree": 7, "too_close_to_tell": 2}}, "HSE06-D3(BJ) against r²SCAN+rVV10": {"on_each_member's_sign": {"agree": 10, "disagree": 0}, "on_each_pair's_order": {"agree": 39, "disagree": 2, "too_close_to_tell": 4}, "mean_difference": 0.355, "mean_absolute_difference_as_percent_of_the_mean_size": 41.9, "mean_absolute_difference_in_changes_between_members_as_percent_of_their_mean_size": 18.1}, "rev-vdW-DF2 against r²SCAN+rVV10": {"on_each_member's_sign": {"agree": 10, "disagree": 0}, "on_each_pair's_order": {"agree": 41, "disagree": 1, "too_close_to_tell": 3}, "mean_difference": 0.175, "mean_absolute_difference_as_percent_of_the_mean_size": 20.9, "mean_absolute_difference_in_changes_between_members_as_percent_of_their_mean_size": 17.3}, "ωB97M-V against r²SCAN+rVV10": {"on_each_member's_sign": {"agree": 10, "disagree": 0}, "on_each_pair's_order": {"agree": 40, "disagree": 0, "too_close_to_tell": 5}, "mean_difference": 0.307, "mean_absolute_difference_as_percent_of_the_mean_size": 36.2, "mean_absolute_difference_in_changes_between_members_as_percent_of_their_mean_size": 13.1}, "RPBE against r²SCAN+rVV10": {"on_each_member's_sign": {"agree": 10, "disagree": 0}, "on_each_pair's_order": {"agree": 39, "disagree": 3, "too_close_to_tell": 3}, "mean_difference": 1.1, "mean_absolute_difference_as_percent_of_the_mean_size": 129.6, "mean_absolute_difference_in_changes_between_members_as_percent_of_their_mean_size": 34.2}}}, {"quantity": "the adsorption energy, in eV", "methods_and_checks": ["A model of a step in thermal atomic layer etching. Materials and reagents are varied systematically, so this pair needn't be a known or workable etch. A star marks what is bound to the surface. Each gas is the one written molecule, though some would condense or form dimers, as those of Al and Ga do strongly. Plane-wave PAW DFT on slabs in the DFT code, with no zero-point terms. A learned potential proposed the structures, r²SCAN+rVV10 converged them, and any other method is a single point on those. This sort of step hasn't been checked against measurements on surfaces. RPBE has no dispersion term, so can put a state that dispersion binds, as it does a large adsorbed molecule, far too high. The methods' agreement is therefore also counted without it. A search with twice the effort and another seed led DFT to a highest saddle or a product over 0.1 eV lower in 8 of 28 repeated cases (by up to 1.19 eV), and to another sort of outcome in 3. On bare oxides alone, it found a lower one in 4 of 7. Products in which the halogen has also taken the site of one of the surface's O weren't sought, so the series leave out the few that turned up. "], "members": [{"member": "BF₃", "note": "O* + BF₃ → O–BF₂* + F*. HSE06-D3(BJ) is less sure here. Its own record lists a doubt.", "r²SCAN+rVV10": -0.3, "HSE06-D3(BJ)": -0.18, "rev-vdW-DF2": -0.17, "RPBE": 0.23, "ωB97M-V": -0.26}, {"member": "CF₄", "note": "O* + CF₄ → O–CF₃* + F*. HSE06-D3(BJ) is less sure here. Its own record lists a doubt.", "r²SCAN+rVV10": -0.23, "HSE06-D3(BJ)": -0.11, "rev-vdW-DF2": -0.11, "RPBE": 0.29, "ωB97M-V": -0.21}, {"member": "COF₂", "note": "O* + COF₂ → O–COF* + F*. HSE06-D3(BJ) is less sure here. Its own record lists a doubt.", "r²SCAN+rVV10": -0.31, "HSE06-D3(BJ)": -0.2, "rev-vdW-DF2": -0.18, "RPBE": 0.28, "ωB97M-V": -0.29}, {"member": "GeF₄", "note": "O* + GeF₄ → O–GeF₃* + F*. HSE06-D3(BJ) is less sure here. Its own record lists a doubt.", "r²SCAN+rVV10": -0.41, "HSE06-D3(BJ)": -0.29, "rev-vdW-DF2": -0.22, "RPBE": 0.36, "ωB97M-V": -0.36}, {"member": "MoF₆", "note": "O* + MoF₆ → O–MoF₅* + F*. HSE06-D3(BJ) is less sure here. Its own record lists a doubt.", "r²SCAN+rVV10": -0.4, "HSE06-D3(BJ)": -0.37, "rev-vdW-DF2": -0.23, "RPBE": 0.36, "ωB97M-V": -0.37}, {"member": "NbF₅", "note": "O* + NbF₅ → O–NbF₄* + F*. The gas is bound as an adduct, by its Nb to the surface's O. HSE06-D3(BJ) is less sure here. Its own record lists a doubt.", "r²SCAN+rVV10": -0.72, "HSE06-D3(BJ)": -0.61, "rev-vdW-DF2": -0.49, "RPBE": 0.26, "ωB97M-V": -0.67}, {"member": "PF₅", "note": "O* + PF₅ → O–PF₄* + F*. The ligand lands beside the reacting atom. HSE06-D3(BJ) is less sure here. Its own record lists a doubt.", "r²SCAN+rVV10": -0.31, "HSE06-D3(BJ)": -0.25, "rev-vdW-DF2": -0.18, "RPBE": 0.27, "ωB97M-V": -0.29}, {"member": "SF₄", "note": "O* + SF₄ → O–SF₃* + F*. HSE06-D3(BJ) is less sure here. Its own record lists a doubt.", "r²SCAN+rVV10": -0.39, "HSE06-D3(BJ)": -0.26, "rev-vdW-DF2": -0.23, "RPBE": 0.31, "ωB97M-V": -0.35}, {"member": "SOF₂", "note": "O* + SOF₂ → O–SOF* + F*. HSE06-D3(BJ) is less sure here. Its own record lists a doubt.", "r²SCAN+rVV10": -0.28, "HSE06-D3(BJ)": -0.2, "rev-vdW-DF2": -0.16, "RPBE": 0.3, "ωB97M-V": -0.25}, {"member": "SiF₄", "note": "O* + SiF₄ → O–SiF₃* + F*. HSE06-D3(BJ) is less sure here. Its own record lists a doubt.", "r²SCAN+rVV10": -0.32, "HSE06-D3(BJ)": -0.25, "rev-vdW-DF2": -0.18, "RPBE": 0.3, "ωB97M-V": -0.29}, {"member": "TaF₅", "note": "O* + TaF₅ → O–TaF₄* + F*. The gas is bound as an adduct, by its Ta to the surface's O. HSE06-D3(BJ) is less sure here. Its own record lists a doubt.", "r²SCAN+rVV10": -0.8, "HSE06-D3(BJ)": -0.69, "rev-vdW-DF2": -0.55, "RPBE": 0.21, "ωB97M-V": -0.76}, {"member": "TiF₄", "note": "O* + TiF₄ → O–TiF₃* + F*. HSE06-D3(BJ) is less sure here. Its own record lists a doubt.", "r²SCAN+rVV10": -0.54, "HSE06-D3(BJ)": -0.41, "rev-vdW-DF2": -0.27, "RPBE": 0.46, "ωB97M-V": -0.47}, {"member": "WOF₄", "note": "O* + WOF₄ → O–WOF₃* + F*. The gas is bound as an adduct, by its W to the surface's O. HSE06-D3(BJ) is less sure here. Its own record lists a doubt.", "r²SCAN+rVV10": -0.68, "HSE06-D3(BJ)": -0.63, "rev-vdW-DF2": -0.46, "RPBE": 0.22, "ωB97M-V": -0.64}], "agreement": {"margin": 0.03, "all methods but RPBE": {"on_each_member's_sign": {"agree": 13, "disagree": 0}, "on_each_pair's_order": {"agree": 62, "disagree": 0, "too_close_to_tell": 16}}, "all methods": {"on_each_member's_sign": {"agree": 0, "disagree": 13}, "on_each_pair's_order": {"agree": 26, "disagree": 27, "too_close_to_tell": 25}}, "HSE06-D3(BJ) against r²SCAN+rVV10": {"on_each_member's_sign": {"agree": 13, "disagree": 0}, "on_each_pair's_order": {"agree": 63, "disagree": 0, "too_close_to_tell": 15}, "mean_difference": 0.0954, "mean_absolute_difference_as_percent_of_the_mean_size": 21.8, "mean_absolute_difference_in_changes_between_members_as_percent_of_their_mean_size": 18.1}, "rev-vdW-DF2 against r²SCAN+rVV10": {"on_each_member's_sign": {"agree": 13, "disagree": 0}, "on_each_pair's_order": {"agree": 64, "disagree": 0, "too_close_to_tell": 14}, "mean_difference": 0.174, "mean_absolute_difference_as_percent_of_the_mean_size": 39.7, "mean_absolute_difference_in_changes_between_members_as_percent_of_their_mean_size": 29.2}, "ωB97M-V against r²SCAN+rVV10": {"on_each_member's_sign": {"agree": 13, "disagree": 0}, "on_each_pair's_order": {"agree": 65, "disagree": 0, "too_close_to_tell": 13}, "mean_difference": 0.0369, "mean_absolute_difference_as_percent_of_the_mean_size": 8.4, "mean_absolute_difference_in_changes_between_members_as_percent_of_their_mean_size": 7.8}, "RPBE against r²SCAN+rVV10": {"on_each_member's_sign": {"agree": 0, "disagree": 13}, "on_each_pair's_order": {"agree": 26, "disagree": 24, "too_close_to_tell": 28}, "mean_difference": 0.734, "mean_absolute_difference_as_percent_of_the_mean_size": 167.7, "mean_absolute_difference_in_changes_between_members_as_percent_of_their_mean_size": 103.0}}}, {"quantity": "the reaction energy, in eV", "methods_and_checks": ["A model of a step in thermal atomic layer etching. Materials and reagents are varied systematically, so this pair needn't be a known or workable etch. A star marks what is bound to the surface. Each gas is the one written molecule, though some would condense or form dimers, as those of Al and Ga do strongly. Plane-wave PAW DFT on slabs in the DFT code, with no zero-point terms. A learned potential proposed the structures, r²SCAN+rVV10 converged them, and any other method is a single point on those. This sort of step hasn't been checked against measurements on surfaces. RPBE has no dispersion term, so can put a state that dispersion binds, as it does a large adsorbed molecule, far too high. The methods' agreement is therefore also counted without it. A search with twice the effort and another seed led DFT to a highest saddle or a product over 0.1 eV lower in 8 of 28 repeated cases (by up to 1.19 eV), and to another sort of outcome in 3. On bare oxides alone, it found a lower one in 4 of 7. Products in which the halogen has also taken the site of one of the surface's O weren't sought, so the series leave out the few that turned up. "], "members": [{"member": "BF₃", "note": "O* + BF₃ → O–BF₂* + F*. HSE06-D3(BJ) is less sure here. Its own record lists a doubt.", "r²SCAN+rVV10": 0.49, "HSE06-D3(BJ)": 0.47, "rev-vdW-DF2": 0.62, "RPBE": 1.07, "ωB97M-V": 0.66}, {"member": "CF₄", "note": "O* + CF₄ → O–CF₃* + F*. HSE06-D3(BJ) is less sure here. Its own record lists a doubt.", "r²SCAN+rVV10": 0.31, "HSE06-D3(BJ)": 0.71, "rev-vdW-DF2": 0.47, "RPBE": 1.32, "ωB97M-V": 0.58}, {"member": "COF₂", "note": "O* + COF₂ → O–COF* + F*. HSE06-D3(BJ) is less sure here. It's to the lowest product that was found, and not the path's own. Its own record lists a doubt.", "r²SCAN+rVV10": -0.14, "HSE06-D3(BJ)": 0.37, "rev-vdW-DF2": 0.08, "RPBE": 1.06, "ωB97M-V": 0.24}, {"member": "GeF₄", "note": "O* + GeF₄ → O–GeF₃* + F*. HSE06-D3(BJ) is less sure here. It's to the product of this one path. Its own record lists a doubt.", "r²SCAN+rVV10": 0.19, "HSE06-D3(BJ)": 0.49, "rev-vdW-DF2": 0.43, "RPBE": 1.36, "ωB97M-V": 0.42}, {"member": "MoF₆", "note": "O* + MoF₆ → O–MoF₅* + F*. HSE06-D3(BJ) is less sure here. Its own record lists a doubt.", "r²SCAN+rVV10": 0.22, "HSE06-D3(BJ)": 0.47, "rev-vdW-DF2": 0.48, "RPBE": 1.56, "ωB97M-V": 0.49}, {"member": "NbF₅", "note": "O* + NbF₅ → O–NbF₄* + F*. HSE06-D3(BJ) is less sure here. It's to the lowest product that was found, and not the path's own. Its own record lists a doubt.", "r²SCAN+rVV10": -0.19, "HSE06-D3(BJ)": -0.11, "rev-vdW-DF2": 0.06, "RPBE": 0.95, "ωB97M-V": 0.05}, {"member": "PF₅", "note": "O* + PF₅ → O–PF₄* + F*. The ligand lands beside the reacting atom. HSE06-D3(BJ) is less sure here. Its own record lists a doubt.", "r²SCAN+rVV10": 0.38, "HSE06-D3(BJ)": 0.7, "rev-vdW-DF2": 0.58, "RPBE": 1.55, "ωB97M-V": 0.61}, {"member": "SF₄", "note": "O* + SF₄ → O–SF₃* + F*. HSE06-D3(BJ) is less sure here. It's to the lowest product that was found, and not the path's own. Its own record lists a doubt.", "r²SCAN+rVV10": 0.14, "HSE06-D3(BJ)": 0.27, "rev-vdW-DF2": 0.29, "RPBE": 0.98, "ωB97M-V": 0.38}, {"member": "SOF₂", "note": "O* + SOF₂ → O–SOF* + F*. HSE06-D3(BJ) is less sure here. Its own record lists a doubt.", "r²SCAN+rVV10": 0.27, "HSE06-D3(BJ)": 0.6, "rev-vdW-DF2": 0.46, "RPBE": 1.32, "ωB97M-V": 0.59}, {"member": "SiF₄", "note": "O* + SiF₄ → O–SiF₃* + F*. HSE06-D3(BJ) is less sure here. Its own record lists a doubt.", "r²SCAN+rVV10": 0.49, "HSE06-D3(BJ)": 0.75, "rev-vdW-DF2": 0.68, "RPBE": 1.52, "ωB97M-V": 0.71}, {"member": "TaF₅", "note": "O* + TaF₅ → O–TaF₄* + F*. HSE06-D3(BJ) is less sure here. It's to the lowest product that was found, and not the path's own. Its own record lists a doubt.", "r²SCAN+rVV10": -0.29, "HSE06-D3(BJ)": -0.28, "rev-vdW-DF2": -0.03, "RPBE": 0.85, "ωB97M-V": -0.06}, {"member": "TiF₄", "note": "O* + TiF₄ → O–TiF₃* + F*. HSE06-D3(BJ) is less sure here. Its own record lists a doubt.", "r²SCAN+rVV10": 0.3, "HSE06-D3(BJ)": 0.58, "rev-vdW-DF2": 0.55, "RPBE": 1.47, "ωB97M-V": 0.65}, {"member": "WOF₄", "note": "O* + WOF₄ → O–WOF₃* + F*. HSE06-D3(BJ) is less sure here. It's to the lowest product that was found, and not the path's own. Its own record lists a doubt.", "r²SCAN+rVV10": -0.06, "HSE06-D3(BJ)": 0.21, "rev-vdW-DF2": 0.23, "RPBE": 1.37, "ωB97M-V": 0.23}], "agreement": {"margin": 0.03, "all methods but RPBE": {"on_each_member's_sign": {"agree": 9, "disagree": 3, "too_close_to_tell": 1}, "on_each_pair's_order": {"agree": 58, "disagree": 8, "too_close_to_tell": 12}}, "all methods": {"on_each_member's_sign": {"agree": 9, "disagree": 4}, "on_each_pair's_order": {"agree": 46, "disagree": 20, "too_close_to_tell": 12}}, "HSE06-D3(BJ) against r²SCAN+rVV10": {"on_each_member's_sign": {"agree": 11, "disagree": 2}, "on_each_pair's_order": {"agree": 65, "disagree": 6, "too_close_to_tell": 7}, "mean_difference": 0.24, "mean_absolute_difference_as_percent_of_the_mean_size": 91.1, "mean_absolute_difference_in_changes_between_members_as_percent_of_their_mean_size": 58.4}, "rev-vdW-DF2 against r²SCAN+rVV10": {"on_each_member's_sign": {"agree": 9, "disagree": 3, "too_close_to_tell": 1}, "on_each_pair's_order": {"agree": 68, "disagree": 0, "too_close_to_tell": 10}, "mean_difference": 0.215, "mean_absolute_difference_as_percent_of_the_mean_size": 80.4, "mean_absolute_difference_in_changes_between_members_as_percent_of_their_mean_size": 19.3}, "ωB97M-V against r²SCAN+rVV10": {"on_each_member's_sign": {"agree": 10, "disagree": 3}, "on_each_pair's_order": {"agree": 68, "disagree": 1, "too_close_to_tell": 9}, "mean_difference": 0.265, "mean_absolute_difference_as_percent_of_the_mean_size": 99.1, "mean_absolute_difference_in_changes_between_members_as_percent_of_their_mean_size": 21.9}, "RPBE against r²SCAN+rVV10": {"on_each_member's_sign": {"agree": 9, "disagree": 4}, "on_each_pair's_order": {"agree": 51, "disagree": 17, "too_close_to_tell": 10}, "mean_difference": 1.1, "mean_absolute_difference_as_percent_of_the_mean_size": 411.2, "mean_absolute_difference_in_changes_between_members_as_percent_of_their_mean_size": 77.5}}}]}